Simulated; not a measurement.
{"formula": "Fr2RbAsF6", "space_group": "Fm-3m", "property": "Bader charges", "method": {"name": "r²SCAN, with Bader's analysis of the density", "program": "our DFT code", "known_error": "In our tests on over 100 crystals, our DFT code's and VASP's mean charges of an element differed by 0.01 e in the median, and by about 0.3 e at most, in perchlorates, where our DFT code's match a calculation with all the electrons."}, "notes": ["A Bader charge is not an oxidation state: in a salt it's usually smaller, and in an alloy it also counts how the atoms share the space.", "Our own script averages the atoms' charges, and gives any maximum of the density on a bond between two like atoms of a non-metal or metalloid to those atoms.", "The values leave out spin–orbit coupling.", "The remaining notes are on the crystal's structure and ground state.", "Nearly all the compounds of Fr from which the hull is built are copies of like elements' compounds, so a missing competing phase is likelier than usual.", "The gap of a halide in r²SCAN is typically 25 to 35% too narrow, by our tests."], "structure": {"cell": {"a": 9.499}, "sites": [["Fr", "8c", 0.25, 0.25, 0.25], ["Rb", "4a", 0, 0, 0], ["As", "4b", 0.5, 0.5, 0.5], ["F", "24e", 0.283, 0, 0]], "relaxed_in": "r²SCAN", "starting_structure": "a guess, made by putting other elements into another crystal's structure, with its cell estimated from like compounds, by learned potentials and a fit to DFT's volumes"}, "values": {"mean_charges_e": {"Fr": 0.94, "Rb": 0.9, "As": 2.01, "F": -0.8}, "mean_basin_volumes_Å3": {"Fr": 40.3, "Rb": 23.8, "As": 10.8, "F": 16.5}}, "ground_state": {"method": "r²SCAN", "program": "our DFT code", "energy_above_hull_meV_per_atom": 34, "magnetic_order": "none"}, "run_times": {"this_property": ["Our DFT code, r²SCAN single point with Bader charges (10 atoms, 6×6×6 k-mesh): 28 s on 4 vCPUs (Intel Xeon)."]}}